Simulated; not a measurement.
{"material": "Pnma SrCaGe(001) on P3₂21 SiO₂(10-10)", "family": "junctions of semiconductors and insulators", "design": {"substrate": "SiO2", "film": "SrCaGe", "fit": 1}, "method": "One abrupt interface between two stoichiometric slabs in vacuum, at 0 K, with the film strained to the substrate. Indices are on the axes of each space group's standard setting. Each crystal was relaxed beforehand in r²SCAN+rVV10 in VASP. The learned potential PET-MAD ranked its faces and endings, and with D3 chose the arrangement, and but for magnetic metals and some other magnets set the film's thinning and inner displacements and each slab's far face, which DFT holds as they are. r²SCAN+rVV10 in our DFT code (PAW, 480 eV, dipole correction) relaxed up to 6 Å on each side of the interface, and the same atoms of each slab alone, for up to three pairs of endings. The values are those of the pair whose joined cell has the lowest energy in that DFT, once their unlike far faces are allowed for. The joined cells have the same atoms, and what one far face costs more than another is taken from single points of the same method, on slabs as wide as one repeat of the ending, which have those far faces, as the potential relaxed them, under the same top. Band edges are those of the unstrained bulk crystals in HSE06, plus any spin–orbit shift, lined up by the atoms' potentials in each slab's middle, and followed to the interface along any field there. The spin–orbit shifts of SrCaGe are from r²SCAN in VASP.", "check_against_measurements": {"summary": "The valence offsets were compared with published measurements on 103 pairs, whatever face was measured, and the conduction offsets on 40, many of them derived from measured gaps. They were 0.91 and 0.93 eV off (root mean square). Half of the valence offsets were within 0.38 eV, but 19 missed by over 1 eV, and the worst by 3.9 eV. Sorted afterwards, those with a face that is said to be made neutral by a partly filled plane, or with a warning of a field, did no better than predicting no change, and those with a gap of over 6 eV were about 1.2 eV off. The work and the dipole are unchecked. About a fifth of the library was added after this comparison: most of its magnets, ordered alloys and semimetals, every crystal of over 24 atoms, and those with Pr, Nd or a noble gas.", "properties": {"valence offset": {"bar": "missed, with a mean error in a change of 0.92 eV, against a bar of 0.35 and 1.76 for predicting no change", "least_change_taken_as_resolved": "0.95 eV"}, "conduction offset": {"bar": "missed, with a mean error in a change of 0.70 eV, against a bar of 0.35 and 1.42 for predicting no change", "least_change_taken_as_resolved": "0.95 eV"}}}, "warnings": ["Nothing tests how far the two crystals would react in time, or whether this interface could be grown. Other faces, endings or oxygen contents can give very different values."], "caution": "Some of these results are doubtful; see the notes after them.", "substrate": {"formula": "SiO2", "space_group": "P3_221", "lattice_lengths_A": [4.874, 4.874, 5.383], "face": "(10-10)", "cells_in_the_ending": 1, "outer_planes_before_relaxing": "O, Si at 0.6 Å, O at 1.1 Å, O at 1.7 Å", "on_the_relaxed_bare_face": "each element's outermost atom lies at a depth of 0.0 Å for O and 0.9 Å for Si", "hse06_gap_eV": 7.86, "r2scan_rvv10_gap_without_spin_orbit_coupling_eV": 6.59, "spin_orbit_coupling_included": false, "bare_ionisation_energy_eV": null, "bare_electron_affinity_eV": null}, "film": {"formula": "SrCaGe", "space_group": "Pnma", "lattice_lengths_A": [8.089, 4.923, 9.116], "face": "(001)", "cells_in_the_ending": 1, "outer_planes_before_relaxing": "Sr, CaGe at 0.8 Å, CaGe at 2.5 Å", "on_the_relaxed_bare_face": "each element's outermost atom lies at a depth of 0.0 Å for Sr, 0.8 Å for Ca and 0.8 Å for Ge", "note": "The lattice lengths are the unstrained crystal's, and the bare levels the strained film's.", "hse06_gap_eV": 0.84, "r2scan_rvv10_gap_without_spin_orbit_coupling_eV": 0.73, "spin_orbit_coupling_included": true, "bare_ionisation_energy_eV": 2.63, "bare_electron_affinity_eV": 1.79}, "fit": "2 cells of SrCaGe(001) on 3 of SiO₂(10-10), with [010] along [1-210], in 78.7 Å² and 195 atoms; the film is strained by −0.2% and −1.0% in the plane and +0.6% along its normal", "values": {"valence_offset_eV": 5.75, "conduction_offset_eV": -1.27, "work_of_separation_J_per_m2": null, "shortest_distance_across_A": 2.24, "interface_dipole_eV": null, "alignment": "straddling (type I), with the lower conduction edge in SrCaGe and the higher valence edge in SrCaGe"}, "standard_errors": {}, "definitions": {"valence_offset_eV": "The film's valence edge less the substrate's.", "conduction_offset_eV": "The film's conduction edge less the substrate's.", "work_of_separation_J_per_m2": "The energy to part the interface into two relaxed slabs, with the film still strained.", "shortest_distance_across_A": "The shortest distance between an atom of the substrate and one of the film.", "interface_dipole_eV": "How far joining raises the film's levels against the substrate's, from where a common vacuum level puts them."}, "search": ["SiO₂ ends, before relaxing and in one cell of its face, in O, Si at 0.6 Å, O at 1.1 Å, O at 1.7 Å", "SrCaGe ends, before relaxing and in one cell of its face, in Sr, CaGe at 0.8 Å, CaGe at 2.5 Å"], "other_endings": null, "bonding": "shortest distance across 2.24 Å (Ca–O, the film's atom first); contacts within 1.17 times their covalent radii and 0.7 Å of both atoms' shortest: Ca–O 6.4 per nm² at 2.24–2.38 Å, Ge–Si 2.5 per nm² at 2.33–2.45 Å, Sr–O 10.2 per nm² at 2.38–2.84 Å", "structure": {"cell_A": [[4.874, 0.0, 0.0], [0.0, 16.148, 0.0], [0.0, 0.0, 57.6]], "symbols": "O O Si Si O O O Si O O O Si Si O O O Si O O O Si Si O O O Si O O O Si Si O O O Si O O O Si Si O O O Si O O O Si Si O O O Si O O O Si Si O O O Si O O O Si Si O O O Si O O O Si Si O O O Si O O O Si Si O O O Si O O O Si Si O O O Si O O O Si Si O O O Si O O O Si Si O O O Si O O O Si Si O O O Si O O O Si Si O O O Si O Sr Ge Ca Ca Ge Sr Sr Ge Ca Ca Ge Sr Sr Ge Ca Ca Ge Sr Sr Ge Ca Ca Ge Sr Sr Ge Ca Ca Ge Sr Sr Ge Ca Ca Ge Sr Sr Ge Ca Ca Ge Sr Sr Ge Ca Ca Ge Sr Sr Ge Ca Ca Ge Sr Sr Ge Ca Ca Ge Sr", "substrate_atoms": 135, "positions_from_the_learned_potential_A": [[0.98, 3.95, 7.21], [2.75, 0.76, 7.45], [3.84, 1.58, 8.22], [1.47, 15.93, 8.0], [0.41, 1.03, 8.31], [3.56, 2.8, 9.16], [1.97, 4.86, 9.56], [2.64, 3.59, 10.26], [1.63, 2.47, 10.83], [3.57, 4.16, 11.45], [4.53, 1.18, 11.97], [1.13, 1.8, 12.21], [3.57, 0.0, 12.51], [2.09, 0.6, 12.74], [1.11, 2.98, 13.31], [4.11, 4.78, 13.91], [0.17, 3.59, 14.47], [4.11, 2.4, 15.04], [1.11, 4.19, 15.64], [2.09, 1.19, 16.21], [3.57, 1.79, 16.44], [1.13, 0.0, 16.74], [4.53, 0.6, 16.96], [3.54, 2.98, 17.53], [1.67, 4.78, 18.13], [2.61, 3.59, 18.7], [1.67, 2.4, 19.26], [3.54, 4.19, 19.86], [4.53, 1.19, 20.43], [1.13, 1.79, 20.66], [3.57, 0.0, 20.96], [2.09, 0.6, 21.18], [1.11, 2.98, 21.75], [4.16, 4.84, 22.36], [0.28, 3.71, 22.91], [4.24, 2.67, 23.72], [1.34, 4.34, 23.95], [2.34, 1.08, 24.43], [3.69, 1.8, 24.93], [1.35, 16.1, 25.03], [4.82, 0.71, 25.38], [3.37, 2.56, 26.32], [2.14, 4.89, 26.39], [3.16, 3.92, 27.34], [2.01, 3.49, 28.44], [0.98, 9.33, 7.21], [2.75, 6.14, 7.45], [3.84, 6.97, 8.22], [1.47, 5.16, 8.0], [0.41, 6.41, 8.31], [3.56, 8.18, 9.16], [1.97, 10.25, 9.56], [2.64, 8.97, 10.26], [1.63, 7.85, 10.83], [3.57, 9.54, 11.45], [4.53, 6.56, 11.97], [1.13, 7.18, 12.21], [3.57, 5.38, 12.51], [2.09, 5.99, 12.74], [1.11, 8.37, 13.31], [4.11, 10.16, 13.91], [0.17, 8.97, 14.47], [4.11, 7.78, 15.04], [1.11, 9.58, 15.64], [2.09, 6.57, 16.21], [3.57, 7.18, 16.44], [1.13, 5.38, 16.74], [4.53, 5.99, 16.96], [3.54, 8.37, 17.53], [1.67, 10.16, 18.13], [2.61, 8.97, 18.7], [1.67, 7.78, 19.26], [3.54, 9.58, 19.86], [4.53, 6.57, 20.43], [1.13, 7.18, 20.66], [3.57, 5.38, 20.96], [2.09, 5.99, 21.18], [1.11, 8.37, 21.75], [4.13, 10.18, 22.35], [0.34, 9.15, 22.93], [4.49, 8.13, 23.93], [1.36, 10.01, 23.87], [2.48, 6.66, 24.51], [3.86, 7.27, 25.12], [1.51, 5.51, 25.04], [0.05, 6.08, 25.49], [3.57, 8.08, 26.47], [1.67, 9.86, 26.53], [2.48, 8.72, 27.55], [1.43, 7.58, 28.04], [0.98, 14.71, 7.21], [2.75, 11.53, 7.45], [3.84, 12.35, 8.22], [1.47, 10.55, 8.0], [0.41, 11.8, 8.31], [3.56, 13.57, 9.16], [1.97, 15.63, 9.56], [2.64, 14.35, 10.26], [1.63, 13.24, 10.83], [3.57, 14.93, 11.45], [4.53, 11.95, 11.97], [1.13, 12.57, 12.21], [3.57, 10.77, 12.51], [2.09, 11.37, 12.74], [1.11, 13.75, 13.31], [4.11, 15.54, 13.91], [0.17, 14.35, 14.47], [4.11, 13.16, 15.04], [1.11, 14.96, 15.64], [2.09, 11.96, 16.21], [3.57, 12.56, 16.44], [1.13, 10.77, 16.74], [4.53, 11.37, 16.96], [3.54, 13.75, 17.53], [1.67, 15.54, 18.13], [2.61, 14.35, 18.7], [1.67, 13.16, 19.26], [3.54, 14.96, 19.86], [4.53, 11.96, 20.43], [1.13, 12.56, 20.66], [3.57, 10.77, 20.96], [2.09, 11.37, 21.18], [1.11, 13.75, 21.75], [4.11, 15.54, 22.37], [0.18, 14.35, 22.9], [4.2, 13.22, 23.69], [1.23, 14.91, 24.0], [2.44, 12.03, 25.14], [3.86, 12.76, 25.2], [1.4, 10.81, 25.25], [0.02, 11.59, 25.7], [3.9, 14.01, 26.24], [1.84, 15.64, 26.49], [2.87, 14.69, 27.43], [2.13, 13.38, 28.02], [3.13, 11.08, 50.39], [0.69, 12.83, 49.54], [0.69, 7.72, 49.55], [3.13, 13.66, 48.07], [3.13, 8.66, 47.91], [0.69, 10.86, 47.13], [0.69, 6.84, 45.86], [3.13, 12.65, 45.17], [3.13, 9.55, 44.86], [0.69, 11.96, 43.52], [0.69, 8.87, 43.21], [3.13, 14.64, 42.55], [3.13, 10.6, 41.25], [0.69, 12.9, 40.59], [0.69, 7.93, 40.28], [3.13, 13.59, 38.93], [3.13, 8.61, 38.62], [0.69, 10.91, 37.96], [0.69, 6.87, 36.66], [3.13, 12.65, 36.0], [3.13, 9.55, 35.69], [0.69, 11.96, 34.35], [0.69, 8.87, 34.04], [3.15, 14.7, 33.41], [3.14, 10.65, 32.27], [0.66, 12.97, 31.71], [0.81, 8.21, 30.21], [3.06, 13.32, 30.06], [3.22, 9.81, 29.49], [0.71, 11.52, 28.27], [3.13, 3.01, 50.39], [0.69, 4.76, 49.54], [0.69, 15.79, 49.55], [3.13, 5.58, 48.07], [3.13, 0.59, 47.91], [0.69, 2.79, 47.13], [0.69, 14.92, 45.86], [3.13, 4.58, 45.17], [3.13, 1.47, 44.86], [0.69, 3.89, 43.52], [0.69, 0.79, 43.21], [3.13, 6.57, 42.55], [3.13, 2.53, 41.25], [0.69, 4.83, 40.59], [0.69, 16.0, 40.28], [3.13, 5.51, 38.93], [3.13, 0.54, 38.62], [0.69, 2.83, 37.96], [0.69, 14.95, 36.66], [3.13, 4.58, 36.0], [3.13, 1.47, 35.69], [0.69, 3.89, 34.35], [0.69, 0.79, 34.04], [3.1, 6.72, 33.08], [2.96, 3.28, 30.71], [0.58, 5.32, 31.44], [0.77, 15.91, 31.1], [0.71, 5.48, 28.22], [3.32, 0.08, 29.34], [0.81, 1.5, 27.76]], "relaxed_positions_A": [[0.98, 3.95, 7.21], [2.75, 0.76, 7.45], [3.84, 1.58, 8.22], [1.47, 15.93, 8.0], [0.41, 1.03, 8.31], [3.56, 2.8, 9.16], [1.97, 4.86, 9.56], [2.64, 3.59, 10.26], [1.63, 2.47, 10.83], [3.57, 4.16, 11.45], [4.53, 1.18, 11.97], [1.13, 1.8, 12.21], [3.57, 0.0, 12.51], [2.09, 0.6, 12.74], [1.11, 2.98, 13.31], [4.11, 4.78, 13.91], [0.17, 3.59, 14.47], [4.11, 2.4, 15.04], [1.11, 4.19, 15.64], [2.09, 1.19, 16.21], [3.57, 1.79, 16.44], [1.13, 0.0, 16.74], [4.53, 0.6, 16.96], [3.54, 2.98, 17.53], [1.67, 4.78, 18.13], [2.61, 3.59, 18.7], [1.67, 2.4, 19.26], [3.54, 4.19, 19.86], [4.53, 1.19, 20.43], [1.13, 1.79, 20.66], [3.57, 0.0, 20.96], [2.09, 0.6, 21.18], [1.11, 2.98, 21.75], [4.18, 4.84, 22.34], [0.28, 3.7, 22.93], [4.19, 2.66, 23.69], [1.34, 4.31, 23.97], [2.49, 0.85, 24.33], [3.69, 1.75, 24.91], [1.39, 16.07, 25.05], [4.96, 0.84, 25.4], [3.13, 2.49, 26.22], [2.2, 4.91, 26.41], [3.28, 3.86, 27.26], [2.23, 3.52, 28.48], [0.98, 9.33, 7.21], [2.75, 6.14, 7.45], [3.84, 6.97, 8.22], [1.47, 5.16, 8.0], [0.41, 6.41, 8.31], [3.56, 8.18, 9.16], [1.97, 10.25, 9.56], [2.64, 8.97, 10.26], [1.63, 7.85, 10.83], [3.57, 9.54, 11.45], [4.53, 6.56, 11.97], [1.13, 7.18, 12.21], [3.57, 5.38, 12.51], [2.09, 5.99, 12.74], [1.11, 8.37, 13.31], [4.11, 10.16, 13.91], [0.17, 8.97, 14.47], [4.11, 7.78, 15.04], [1.11, 9.58, 15.64], [2.09, 6.57, 16.21], [3.57, 7.18, 16.44], [1.13, 5.38, 16.74], [4.53, 5.99, 16.96], [3.54, 8.37, 17.53], [1.67, 10.16, 18.13], [2.61, 8.97, 18.7], [1.67, 7.78, 19.26], [3.54, 9.58, 19.86], [4.53, 6.57, 20.43], [1.13, 7.18, 20.66], [3.57, 5.38, 20.96], [2.09, 5.99, 21.18], [1.11, 8.37, 21.75], [4.13, 10.17, 22.34], [0.35, 9.15, 22.94], [4.47, 8.13, 23.91], [1.37, 10.02, 23.85], [2.51, 6.62, 24.47], [3.86, 7.26, 25.11], [1.53, 5.49, 25.06], [0.08, 6.09, 25.46], [3.53, 8.07, 26.44], [1.62, 9.82, 26.52], [2.46, 8.71, 27.54], [1.43, 7.55, 28.04], [0.98, 14.71, 7.21], [2.75, 11.53, 7.45], [3.84, 12.35, 8.22], [1.47, 10.55, 8.0], [0.41, 11.8, 8.31], [3.56, 13.57, 9.16], [1.97, 15.63, 9.56], [2.64, 14.35, 10.26], [1.63, 13.24, 10.83], [3.57, 14.93, 11.45], [4.53, 11.95, 11.97], [1.13, 12.57, 12.21], [3.57, 10.77, 12.51], [2.09, 11.37, 12.74], [1.11, 13.75, 13.31], [4.11, 15.54, 13.91], [0.17, 14.35, 14.47], [4.11, 13.16, 15.04], [1.11, 14.96, 15.64], [2.09, 11.96, 16.21], [3.57, 12.56, 16.44], [1.13, 10.77, 16.74], [4.53, 11.37, 16.96], [3.54, 13.75, 17.53], [1.67, 15.54, 18.13], [2.61, 14.35, 18.7], [1.67, 13.16, 19.26], [3.54, 14.96, 19.86], [4.53, 11.96, 20.43], [1.13, 12.56, 20.66], [3.57, 10.77, 20.96], [2.09, 11.37, 21.18], [1.11, 13.75, 21.75], [4.12, 15.52, 22.34], [0.15, 14.32, 22.91], [4.14, 13.16, 23.62], [1.13, 14.86, 24.06], [2.41, 12.03, 25.15], [3.84, 12.76, 25.17], [1.39, 10.8, 25.26], [-0.0, 11.58, 25.66], [3.91, 14.05, 26.15], [1.85, 15.6, 26.51], [2.95, 14.69, 27.42], [2.28, 13.34, 27.99], [3.17, 10.94, 50.35], [0.74, 12.68, 49.51], [0.74, 7.57, 49.52], [3.18, 13.51, 48.03], [3.17, 8.51, 47.87], [0.74, 10.71, 47.09], [0.74, 6.7, 45.82], [3.17, 12.5, 45.14], [3.17, 9.4, 44.82], [0.74, 11.82, 43.48], [0.73, 8.72, 43.17], [3.17, 14.49, 42.51], [3.18, 10.46, 41.21], [0.74, 12.75, 40.55], [0.74, 7.78, 40.24], [3.18, 13.44, 38.89], [3.18, 8.46, 38.58], [0.74, 10.76, 37.92], [0.74, 6.73, 36.62], [3.17, 12.5, 35.97], [3.17, 9.4, 35.65], [0.74, 11.82, 34.31], [0.73, 8.72, 34.0], [3.2, 14.56, 33.4], [3.19, 10.52, 32.25], [0.72, 12.89, 31.68], [0.81, 8.18, 30.21], [3.12, 13.23, 30.06], [3.23, 9.84, 29.42], [0.74, 11.55, 28.27], [3.17, 2.86, 50.35], [0.74, 4.61, 49.51], [0.74, 15.64, 49.52], [3.18, 5.44, 48.03], [3.17, 0.44, 47.87], [0.74, 2.64, 47.09], [0.74, 14.77, 45.82], [3.17, 4.43, 45.14], [3.17, 1.32, 44.82], [0.74, 3.74, 43.48], [0.73, 0.64, 43.17], [3.17, 6.42, 42.51], [3.18, 2.38, 41.21], [0.74, 4.68, 40.55], [0.74, 15.86, 40.24], [3.18, 5.37, 38.89], [3.18, 0.39, 38.58], [0.74, 2.69, 37.92], [0.74, 14.8, 36.62], [3.17, 4.43, 35.97], [3.17, 1.32, 35.65], [0.74, 3.74, 34.31], [0.73, 0.64, 34.0], [3.13, 6.53, 33.1], [3.06, 3.15, 30.78], [0.65, 5.19, 31.45], [0.85, 15.84, 31.05], [0.85, 5.41, 28.32], [3.42, 0.04, 29.3], [0.99, 1.52, 27.8]], "largest_force_eV_per_A": 0.077}, "notes_on_the_results": {"warnings": ["The joined cell has next to no gap in r²SCAN, so the offsets depend on how the states there are filled.", "The joined cell has rearranged, moving an atom of O in SiO₂ by 1.5 Å and an atom of Ca in SrCaGe by 2.9 Å, and another search could end elsewhere.", "The crystals have begun to react or mix, and the values include that. These atoms have lost at least half of their shortest bonds to their own crystal, and are bonded to the other: 1 Ca of SrCaGe (from Ge to O).", "The comparison with measurements ranked the pairs of endings by their works of separation less the learned potential's costs of cutting their faces, and wasn't repeated with this ranking."], "why_null": "Values of bare_ionisation_energy_eV, bare_electron_affinity_eV, work_of_separation_J_per_m2, interface_dipole_eV and other_endings that aren't known to be sound are left out."}, "run_times": ["structure search with the learned potential PET-MAD and D3 (195 atoms): 775 s on 16 vCPUs (AMD EPYC).", "r²SCAN+rVV10 potentials and edges of a bulk crystal in our DFT code, 2 runs (9 to 12 atoms): 8 to 16 s each on 16 vCPUs (AMD EPYC).", "HSE06 band edges of a bulk crystal in our DFT code, 2 runs (9 to 12 atoms): 9 to 16 s each on 16 vCPUs (AMD EPYC).", "r²SCAN+rVV10 relaxation of a slab in our DFT code, 5 runs (60 to 195 atoms): 39 to 1,389 s each on 16 vCPUs (AMD EPYC, Intel Xeon).", "r²SCAN+rVV10 single point of a slab in our DFT code, 5 runs (60 to 195 atoms): 42 to 260 s each on 16 vCPUs (AMD EPYC).", "r²SCAN+rVV10 single points of two or three slabs that differ in their far faces, for the ranking, in our DFT code (45 to 54 atoms): 67 s on 16 vCPUs (Intel Xeon).", "HSE06 band edges of SiO₂, at listed points and over the zone, in our DFT code (9 atoms): 8 s on 16 vCPUs (AMD EPYC).", "HSE06 band edges of SrCaGe, at listed points and over the zone, in our DFT code (12 atoms): 17 s on 16 vCPUs (AMD EPYC)."]}